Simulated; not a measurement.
{"formula": "Zr2AlGe3", "space_group": "Amm2", "property": "plasma frequency and Fermi velocity", "method": {"name": "r²SCAN", "program": "The DFT code and BoltzTraP2 26.3.1", "known_error": "In our tests on 28 metals, its plasma frequencies missed the measured ones by 13% in the median and were mostly too high, most of all in the magnets Fe and FeSn, at 1.7 and 2.6 times the measured."}, "notes": ["BoltzTraP2 interpolated the bands from 308 irreducible k-points. The sums over the Fermi surface are at 300 K, without spin–orbit coupling. The plasma frequency is Drude's, unscreened. All electrons are taken to have one mean free path λ, which isn't calculated. Correlations that make electrons heavier are left out."], "values": {"plasma_frequency_eV": 3.5, "rms_fermi_velocity_1e5_m_per_s": 5.78, "resistivity_times_mean_free_path_1e-16_ohm_m2": 24.9, "lowest_plasma_frequency_eV": 2.64, "highest_plasma_frequency_eV": 4.53, "resistivity_times_mean_free_path_along_best_axis_1e-16_ohm_m2": 16.1, "resistivity_times_mean_free_path_along_worst_axis_1e-16_ohm_m2": 38.0}, "structure": {"cell": {"a": 3.789, "b": 3.832, "c": 14.994}, "sites": [["Zr", "2a", 0, 0, 0], ["Zr", "2b", 0.5, 0, 0.2008], ["Al", "2a", 0, 0, 0.3502], ["Ge", "2a", 0, 0, 0.6627], ["Ge", "2b", 0.5, 0, 0.5372], ["Ge", "2b", 0.5, 0, 0.8509]], "relaxed_in": "r²SCAN", "starting_structure": "a guess, made by putting other elements into another crystal's structure, and relaxing or resizing it with learned potentials"}, "ground_state": {"method": "r²SCAN", "program": "dft", "energy_above_hull_meV_per_atom": 1, "magnetic_order": "none"}, "notes_on_the_results": {"notes": ["The plasma frequency is 4.53 eV along b, 3.03 along a and 2.64 along c, with a root mean square of 3.50. On their own k-mesh, these sums have 0.25 states per eV and atom at the Fermi level.", "The resistivity times λ is 16.1 × 10⁻¹⁶ Ω m² along b, 30.9 along a and 38.0 along c, with a harmonic mean of 24.9."]}, "run_times": {"this_property": ["r²SCAN single point with band energies (6 atoms, 448 k-points, bands at 132 k-points): 22 s on 4 vCPUs (AMD EPYC).", "r²SCAN single point with band energies, 2 runs (6 atoms, 448 k-points): 11 s (bands at 308 k-points) and 13 s (bands at 320 k-points) on 16 vCPUs (AMD EPYC).", "BoltzTraP2, band interpolation and Boltzmann transport, 2 runs (6 atoms, 3 bands): 5 s (132 irreducible k-points) and 5 s (308 irreducible k-points) on 4 vCPUs (AMD EPYC).", "Together these used 8.5 vCPU-minutes."]}}